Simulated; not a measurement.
{"series": "The slip by 1/3[2 -1 -1 0] on (0 0 0 1), in the shuffle set in 4H-SiC, by free carriers", "what_changes": "the free carriers", "about": "These values are gathered from the members' own records, and the series may have further members that aren't given here. A pair of members is compared in the methods that have both. The methods disagree on it if two put it in opposite orders, each by more than any stated margin, and it's otherwise too close to tell if one is within that margin. Signs are counted likewise. A percentage is null where the mean size is within the margin. Agreement between methods doesn't show that they're right.", "quantities": [{"quantity": "the highest energy on the straight path, in mJ/m²", "methods_and_checks": [{"for": ["10×10²⁰ free electrons per cm³", "2×10²⁰ free electrons per cm³", "2×10²⁰ free holes per cm³", "10×10²⁰ free holes per cm³"], "about": "r²SCAN relaxed a member in the DFT code, with plane waves and PAW, and any other functional is a single point on that structure, scaled to its own volume but for HSE06 and TASK. The carriers have a uniform background of opposite charge in place of dopants, in the neutral crystal's lattice. The smearing weakens their binding, and a deep level can draw only on the carriers of this short cell. The energy of slip hasn't been checked against measurements. The effect of strain or of carriers hasn't been checked against measurements."}, {"for": ["none"], "about": "r²SCAN relaxed a member in the DFT code, with plane waves and PAW, and any other functional is a single point on that structure, scaled to its own volume but for HSE06 and TASK. The energy of slip hasn't been checked against measurements."}], "members": [{"member": "10×10²⁰ free electrons per cm³", "r2SCAN": 3870.0, "HSE06": 3944.0, "PBEsol": 3530.0, "LDA": 3642.0}, {"member": "2×10²⁰ free electrons per cm³", "r2SCAN": 4198.0, "HSE06": 4270.0, "PBEsol": 3799.0, "LDA": 3922.0}, {"member": "none", "r2SCAN": 4288.0, "HSE06": 4357.0, "PBEsol": 3876.0, "LDA": 4001.0}, {"member": "2×10²⁰ free holes per cm³", "r2SCAN": 4271.0, "HSE06": 4337.0, "PBEsol": 3861.0, "LDA": 3985.0}, {"member": "10×10²⁰ free holes per cm³", "r2SCAN": 4208.0, "HSE06": 4255.0, "PBEsol": 3806.0, "LDA": 3929.0}], "agreement": {"margin": 5.0, "all methods": {"on_each_member's_sign": {"agree": 5, "disagree": 0}, "on_each_pair's_order": {"agree": 9, "disagree": 1}}, "HSE06 against r2SCAN": {"on_each_member's_sign": {"agree": 5, "disagree": 0}, "on_each_pair's_order": {"agree": 9, "disagree": 1}, "mean_difference": 65.6, "mean_absolute_difference_as_percent_of_the_mean_size": 1.6, "mean_absolute_difference_in_changes_between_members_as_percent_of_their_mean_size": 6.6}, "PBEsol against r2SCAN": {"on_each_member's_sign": {"agree": 5, "disagree": 0}, "on_each_pair's_order": {"agree": 10, "disagree": 0}, "mean_difference": -393.0, "mean_absolute_difference_as_percent_of_the_mean_size": 9.4, "mean_absolute_difference_in_changes_between_members_as_percent_of_their_mean_size": 17.1}, "LDA against r2SCAN": {"on_each_member's_sign": {"agree": 5, "disagree": 0}, "on_each_pair's_order": {"agree": 10, "disagree": 0}, "mean_difference": -271.0, "mean_absolute_difference_as_percent_of_the_mean_size": 6.5, "mean_absolute_difference_in_changes_between_members_as_percent_of_their_mean_size": 14.1}}}, {"quantity": "the highest energy on the path that relaxes sideways, in mJ/m²", "methods_and_checks": [{"for": ["10×10²⁰ free electrons per cm³", "2×10²⁰ free electrons per cm³", "2×10²⁰ free holes per cm³", "10×10²⁰ free holes per cm³"], "about": "r²SCAN relaxed a member in the DFT code, with plane waves and PAW, and any other functional is a single point on that structure, scaled to its own volume but for HSE06 and TASK. The carriers have a uniform background of opposite charge in place of dopants, in the neutral crystal's lattice. The smearing weakens their binding, and a deep level can draw only on the carriers of this short cell. The energy of slip hasn't been checked against measurements. The effect of strain or of carriers hasn't been checked against measurements."}, {"for": ["none"], "about": "r²SCAN relaxed a member in the DFT code, with plane waves and PAW, and any other functional is a single point on that structure, scaled to its own volume but for HSE06 and TASK. The energy of slip hasn't been checked against measurements."}], "members": [{"member": "10×10²⁰ free electrons per cm³", "r2SCAN": 3607.0, "HSE06": 3687.0, "PBEsol": 3273.0, "LDA": 3379.0}, {"member": "2×10²⁰ free electrons per cm³", "r2SCAN": 3918.0, "HSE06": 3989.0, "PBEsol": 3528.0, "LDA": 3643.0}, {"member": "none", "r2SCAN": 4006.0, "HSE06": 4076.0, "PBEsol": 3605.0, "LDA": 3722.0}, {"member": "2×10²⁰ free holes per cm³", "r2SCAN": 3993.0, "HSE06": 4059.0, "PBEsol": 3593.0, "LDA": 3710.0}, {"member": "10×10²⁰ free holes per cm³", "r2SCAN": 3946.0, "HSE06": 3994.0, "PBEsol": 3552.0, "LDA": 3667.0}], "agreement": {"margin": 5.0, "all methods": {"on_each_member's_sign": {"agree": 5, "disagree": 0}, "on_each_pair's_order": {"agree": 9, "disagree": 0, "too_close_to_tell": 1}}, "HSE06 against r2SCAN": {"on_each_member's_sign": {"agree": 5, "disagree": 0}, "on_each_pair's_order": {"agree": 9, "disagree": 0, "too_close_to_tell": 1}, "mean_difference": 67.0, "mean_absolute_difference_as_percent_of_the_mean_size": 1.7, "mean_absolute_difference_in_changes_between_members_as_percent_of_their_mean_size": 7.9}, "PBEsol against r2SCAN": {"on_each_member's_sign": {"agree": 5, "disagree": 0}, "on_each_pair's_order": {"agree": 10, "disagree": 0}, "mean_difference": -384.0, "mean_absolute_difference_as_percent_of_the_mean_size": 9.9, "mean_absolute_difference_in_changes_between_members_as_percent_of_their_mean_size": 16.5}, "LDA against r2SCAN": {"on_each_member's_sign": {"agree": 5, "disagree": 0}, "on_each_pair's_order": {"agree": 10, "disagree": 0}, "mean_difference": -270.0, "mean_absolute_difference_as_percent_of_the_mean_size": 6.9, "mean_absolute_difference_in_changes_between_members_as_percent_of_their_mean_size": 13.7}}}]}